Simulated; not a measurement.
{"property": "ideal tensile strength", "host": "AlN", "host_structure": "zinc-blende", "load": "tension along [1 0 0]", "series": ["Ideal strengths of zinc-blende AlN", "The ideal strength of zinc-blende crystals in tension along [1 0 0]"], "definition": "The crystal is stretched along [1 0 0], which is z, with its atoms and the other five stresses relaxed. The x axis is along [0 1 0]. The ideal strength is the first peak of the true stress against the engineering strain, along a path that keeps the cell's periodicity and the symmetry that the load leaves. It is an upper bound for a crystal with no defects, and real ones usually fail far below it.", "method": "r²SCAN, PBEsol and RPBE each relaxed the crystal and followed its own path, in VASP 6.6.1 (a patched build), in a cell of 2 atoms with 13,824 k-points and Gaussian smearing of 0.1 eV. All values are from plane waves to 600 eV and the PAW datasets Al and N_GW_new. Stresses were corrected for the basis's Pulay stress. An optimiser of ours relaxed whatever the load's symmetry leaves free, until what was left should change the stress by about 1% or 0.02 GPa, though a point, even the peak, can be some 6% high where the crystal is about to give way. The highest point was then nudged, within that symmetry, and relaxed again more tightly. A fall of under 2% or 0.03 GPa isn't counted as a peak. The peak is the highest calculated point, so its strain can be off by half a step, and its stress can be about 2% low. HSE06 is a single point at r²SCAN's peak, on 343 k-points. Its stress is the slope of its energy along that path, with r²SCAN's change to the finer mesh added, so it only estimates its own peak. The runs had no spin, and at the highest stress a start from parallel moments found no lower state. r²SCAN's path was tested near its highest stress, and further back if it was unstable there. The test took the phonons by finite displacements (Phonopy), at the 16 wavevectors of a supercell of 32 atoms with 108 k-points, and long waves in every direction from the elastic constants under that stress. It misses instabilities at other wavevectors, and any that has healed by that strain. Wavevectors are in the conventional cell's reciprocal vectors. A long wave's stiffness isn't given where a phonon at Γ is imaginary. Gaps are those on the k-mesh. There is no spin–orbit coupling, zero-point motion or temperature.", "known_errors": "On the cases calculated so far, the main method missed its check against published measurements, most of them taken from abstracts or at second hand: the limit in tension should be at least the strength of the best whiskers, nanowires and sheets, and was 2.4 times that at the median of 31 axes. But it was over 10% below in 5, mostly fcc metals along [1 1 0], whose measurements are themselves doubtful. Over all, the order was right in 84% of the pairs whose measurements differ by over 30%. In a sample of cases, a finer k-mesh with less smearing moved most peaks by under 1%, but several metals' by up to 7%. Where a curve pauses, the mesh can also decide whether that pause counts as the first peak, and so change the value severalfold. Single points in a second code, our DFT code, on the same structures gave most peak stresses within 2%, and all over 1 GPa within 6%. Where PBEsol's peak was estimated in the same way as HSE06's, as a test, it missed that functional's own by 1% at the median, but by over 10% in a few cases.", "peak_stress_GPa": {"r2SCAN": 98.5, "PBEsol": 90.6, "RPBE": 83.0, "HSE06": 100.3}, "agreement": "The methods span 17.3 GPa, or 19% of their mean size.", "strain_at_the_peak_percent": {"r2SCAN": 45.0, "PBEsol": 45.0, "RPBE": 45.0}, "how_the_path_ends": {"r2SCAN, PBEsol and RPBE": "The stress passes through a smooth peak."}, "earlier_instability": "In r²SCAN the path becomes unstable at about 21.0% strain and 59.6 GPa, which is 61% of its highest stress, by a long elastic wave that runs along about (0.7, -0.7, 0) in x, y and z and moves the atoms along (0.7, 0.7, 0). Beyond that the crystal would leave this path. It may fail there, or turn into a less symmetric form that carries more, which wasn't followed.", "peak_stress_over_modulus_under_this_load_r2SCAN": 0.497, "unstrained_crystal": {"space_group": "F-43m (216)", "conventional_cell_to_which_the_indices_refer": {"r2SCAN": {"a_ang": 4.367}, "PBEsol": {"a_ang": 4.379}, "RPBE": {"a_ang": 4.426}}, "modulus_under_this_load_from_the_elastic_constants_r2SCAN_GPa": 198, "the_same_from_a_parabola_through_the_path's_first_three_points_r2SCAN_GPa": 201, "structure_r2SCAN": {"cell_ang": [[2.183, 2.183, 0.0], [0.0, 2.183, 2.183], [2.183, 0.0, 2.183]], "atoms_ang": ["Al 0.000 0.000 0.000", "N 1.092 1.092 1.092"]}}, "path_r2SCAN": {"columns": ["strain_percent", "stress_GPa", "energy_meV_per_atom", "volume_change_percent", "strain_along_x_percent", "strain_along_y_percent", "the_Al–N_bond_that_stretches_most_ang", "gap_eV"], "rows": ["0.0 | -0.03 | 0.0 | 0.0 | 0.0 | 0.0 | 1.891 | 3.93", "1.0 | 2.04 | 0.6 | 0.3 | -0.3 | -0.3 | 1.893 | 3.89", "2.5 | 5.38 | 4.2 | 0.8 | -0.8 | -0.8 | 1.897 | 3.82", "5.0 | 11.6 | 17.4 | 1.8 | -1.5 | -1.5 | 1.904 | 3.7", "7.5 | 18.4 | 40.8 | 2.8 | -2.2 | -2.2 | 1.912 | 3.58", "10.0 | 25.8 | 74.8 | 4.0 | -2.8 | -2.8 | 1.923 | 3.46", "12.5 | 33.5 | 120.1 | 5.3 | -3.2 | -3.2 | 1.934 | 3.34", "15.0 | 41.3 | 176.7 | 6.8 | -3.6 | -3.6 | 1.947 | 3.21", "17.5 | 49.1 | 244.8 | 8.4 | -3.9 | -3.9 | 1.961 | 3.09", "20.0 | 56.7 | 323.9 | 10.2 | -4.2 | -4.2 | 1.976 | 2.78", "22.5 | 63.9 | 413.8 | 12.1 | -4.3 | -4.3 | 1.993 | 2.39", "25.0 | 70.7 | 513.9 | 14.2 | -4.4 | -4.4 | 2.01 | 1.99", "27.5 | 76.9 | 623.3 | 16.2 | -4.5 | -4.5 | 2.027 | 1.57", "30.0 | 82.4 | 741.4 | 18.5 | -4.5 | -4.5 | 2.046 | 1.15", "32.5 | 87.2 | 867.1 | 21.0 | -4.4 | -4.4 | 2.066 | 0.73", "35.0 | 91.1 | 999.6 | 23.6 | -4.3 | -4.3 | 2.087 | 0.31", "37.5 | 94.1 | 1137.6 | 26.4 | -4.1 | -4.1 | 2.108 | 0.0", "40.0 | 96.3 | 1280.1 | 29.2 | -3.9 | -3.9 | 2.13 | 0.0", "42.5 | 97.7 | 1425.9 | 32.0 | -3.8 | -3.8 | 2.151 | 0.0", "45.0 | 98.5 | 1573.8 | 34.8 | -3.6 | -3.6 | 2.173 | 0.0", "47.5 | 98.4 | 1722.8 | 37.6 | -3.4 | -3.4 | 2.195 | 0.0", "50.0 | 97.6 | 1871.6 | 40.4 | -3.3 | -3.3 | 2.216 | 0.0", "52.5 | 95.8 | 2018.9 | 42.9 | -3.2 | -3.2 | 2.237 | 0.0"]}, "tests_of_stability_r2SCAN": {"columns": ["strain_percent", "lowest_phonon", "stiffness_of_the_softest_long_wave_GPa"], "rows": ["15.0 | 5.61 THz at q = (0, 0.5, -0.5) | 11.8", "20.0 | 5.07 THz at q = (0, 0.5, -0.5) | 1.5", "22.5 | 4.82 THz at q = (0, 0.5, -0.5) | -2.2", "25.0 | 4.58 THz at q = (0, 0.5, -0.5) | -5.2", "40.0 | 8.74i THz at q = (0, 1, 0) | –"]}, "path_PBEsol_strain_percent_and_stress_GPa": "0.0 0.0; 1.0 1.82; 2.5 4.8; 5.0 10.4; 7.5 16.7; 10.0 23.5; 12.5 30.6; 15.0 37.9; 17.5 45.2; 20.0 52.3; 22.5 59.0; 25.0 65.3; 27.5 71.2; 30.0 76.3; 32.5 80.6; 35.0 84.2; 37.5 86.8; 40.0 88.8; 42.5 90.1; 45.0 90.6; 47.5 90.1; 50.0 88.2", "path_RPBE_strain_percent_and_stress_GPa": "0.0 0.0; 1.0 1.84; 2.5 4.83; 5.0 10.4; 7.5 16.5; 10.0 23.0; 12.5 29.9; 15.0 36.8; 17.5 43.6; 20.0 50.1; 22.5 56.3; 25.0 62.0; 27.5 67.2; 30.0 71.7; 32.5 75.4; 35.0 78.3; 37.5 80.4; 40.0 81.9; 42.5 82.8; 45.0 83.0; 47.5 82.4; 50.0 80.8", "at_the_highest_stress_r2SCAN": {"space_group": "I-4m2 (119)", "stresses_xx_yy_zz_yz_xz_xy_GPa_tension_positive": [-0.01, -0.01, 98.5, 0.0, 0.0, 0.0], "bonds_in_the_cell_with_their_lengths_unstrained_and_here_ang": ["4 Al–N: 1.89 to 2.17"], "structure": {"cell_ang": [[2.105, 2.105, 0.0], [0.0, 2.105, 3.166], [2.105, 0.0, 3.166]], "atoms_ang": ["Al 0.000 0.000 0.000", "N 1.052 1.052 1.583"]}}, "gaps_there_on_HSE06's_mesh_eV": {"HSE06": 0.0, "r2SCAN": 0.0}, "run_times": ["r²SCAN relaxation of the crystal, in VASP (2 atoms): 130 s on 16 vCPUs (AMD EPYC).", "r²SCAN relaxations along the path, in VASP (2 atoms): 985 s on 16 vCPUs (AMD EPYC).", "r²SCAN single point at the peak, and a trial of moments, in VASP (2 atoms): 179 s on 16 vCPUs (AMD EPYC).", "HSE06 single point at the peak, in VASP (2 atoms): 182 s on 32 vCPUs (AMD EPYC).", "r²SCAN single point at the peak, in VASP (2 atoms): 16 s on 16 vCPUs (Intel Xeon).", "r²SCAN phonons and stiffness of the unstrained crystal, in VASP (32 atoms): 1,236 s on 32 vCPUs (AMD EPYC).", "r²SCAN phonons and stiffness of the strained crystal, in VASP, 5 runs (32 atoms): 755 to 1,536 s each on 32 vCPUs (AMD EPYC, Intel Xeon).", "PBEsol relaxation of the crystal, in VASP (2 atoms): 18 s on 16 vCPUs (AMD EPYC).", "PBEsol relaxations along the path, in VASP (2 atoms): 342 s on 16 vCPUs (Intel Xeon).", "RPBE relaxation of the crystal, in VASP (2 atoms): 22 s on 16 vCPUs (AMD EPYC).", "RPBE relaxations along the path, in VASP (2 atoms): 364 s on 16 vCPUs (Intel Xeon)."]}